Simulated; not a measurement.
{"formula": "Pt9Si2Sb", "space_group": "P4/mmm", "property": "plasma frequency and Fermi velocity", "method": {"name": "r²SCAN", "program": "The DFT code and BoltzTraP2 26.3.1", "known_error": "In our tests on 28 metals, its plasma frequencies missed the measured ones by 13% in the median and were mostly too high, most of all in the magnets Fe and FeSn, at 1.7 and 2.6 times the measured."}, "notes": ["BoltzTraP2 interpolated the bands from 126 irreducible k-points. The sums over the Fermi surface are at 300 K, without spin–orbit coupling. The plasma frequency is Drude's, unscreened. All electrons are taken to have one mean free path λ, which isn't calculated. Correlations that make electrons heavier are left out."], "values": {"plasma_frequency_eV": 2.71, "rms_fermi_velocity_1e5_m_per_s": 2.9, "resistivity_times_mean_free_path_1e-16_ohm_m2": 22.6, "lowest_plasma_frequency_eV": 2.18, "highest_plasma_frequency_eV": 2.93, "resistivity_times_mean_free_path_along_best_axis_1e-16_ohm_m2": 19.4, "resistivity_times_mean_free_path_along_worst_axis_1e-16_ohm_m2": 33.6}, "structure": {"cell": {"a": 3.953, "c": 11.758}, "sites": [["Pt", "1a", 0, 0, 0], ["Pt", "2e", 0, 0.5, 0.5], ["Pt", "2g", 0, 0, 0.3392], ["Pt", "4i", 0, 0.5, 0.18], ["Si", "2h", 0.5, 0.5, 0.3393], ["Sb", "1c", 0.5, 0.5, 0]], "relaxed_in": "r²SCAN", "starting_structure": "a guess, made by putting other elements into a known structure and scaling its cell"}, "ground_state": {"method": "r²SCAN", "program": "dft", "energy_above_hull_meV_per_atom": 262, "magnetic_order": "none"}, "notes_on_the_results": {"notes": ["The plasma frequency is 2.93 eV in the ab plane and 2.18 along c, with a root mean square of 2.71. On their own k-mesh, these sums have 0.51 states per eV and atom at the Fermi level.", "The resistivity times λ is 19.4 × 10⁻¹⁶ Ω m² in the ab plane and 33.6 along c, with a harmonic mean of 22.6."]}, "run_times": {"this_property": ["r²SCAN single point with band energies (12 atoms, 256 k-points, bands at 56 k-points): 17 s on 4 vCPUs (AMD EPYC).", "r²SCAN single point with band energies, 2 runs (12 atoms, 256 k-points): 17 s (bands at 126 k-points) and 22 s (bands at 320 k-points) on 16 vCPUs (AMD EPYC).", "BoltzTraP2, band interpolation and Boltzmann transport, 2 runs (12 atoms, 10 bands): 4 s (56 irreducible k-points) and 4 s (126 irreducible k-points) on 4 vCPUs (AMD EPYC).", "Together these used 12 vCPU-minutes."]}}